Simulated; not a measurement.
{"reaction": "Rh(hfac)(CO)2 + SiH2Cl2 → Rh(SiH2Cl)(hfac)Cl(CO)2", "what": "Oxidative addition in the gas: the metal inserts into the Si–Cl bond of SiH2Cl2.", "abbreviations": {"hfac": "hexafluoroacetylacetonate, C5HO2F6"}, "about": "One reaction of two uncharged molecules in the gas. The first is a precursor for atomic layer or chemical vapour deposition, a fragment of one or the product of its earlier exchanges, and the other a co-reactant, etchant, by-product or radical that it may meet. Such reactions run where doses overlap, and are only analogues of those on a surface. The reaction was listed by rule, so the same pair may react faster in another way, and its molecules may never have been made. Each is taken as a monomer, though some, such as BH3 and many of Al's, dimerise. Formulas show which atoms are joined, and no multiple bonds.", "method": {"program": "PySCF 2.15.1, in Gaussian basis sets with density fitting. Elements beyond Kr have scalar-relativistic core potentials, and lighter ones no relativity.", "search": "The learned potential OrbMol-v2 searched each molecule's shapes, conformers and spins. It sought the path from random guesses with the bonds half made, and by drawing the free molecules together, and followed each saddle down on both sides. Isomers of one complex are taken to interconvert freely.", "structures": "The lowest few forms of each molecule and the lowest path's saddles were relaxed in ωB97X-D3(BJ), in def2-TZVP with def2-SVP on C and H. So were that path's intermediates, and the reactants' complex and the deepest one where the potential binds them by over 34 kJ/mol, in one whole spin. That functional also gave the harmonic vibrations (by finite differences), the dipoles, the Mayer bond orders and the Hirshfeld charges, whose free atoms are spherical, spin-restricted Hartree–Fock ones.", "energies": "Single points on those structures in def2-TZVPD, with no counterpoise correction. ωB97M-V is the main method, and each molecule has the spin that is lowest in it. Open shells are unrestricted, and so is a singlet saddle, pair's complex or molecule with a partly filled d shell, where ωB97X-D3(BJ) finds that lower. Those states were tested for stability only in that functional, from which the others start. The d⁰ molecules of Cr, Ru and Os were tested too, unless a doubt says otherwise, but are taken as open shells only where all four functionals prefer that by 8 kJ/mol or more, since exact exchange favours it. Other singlet molecules are restricted and untested. r²SCAN has no exact exchange, and usually puts barriers too low. Spin–orbit coupling is left out, but for the levels of free O, OH and halogen atoms, which are from separate first-order PBE0 runs in our DFT code.", "thermal_terms": "Ideal gases at 1 bar, of rigid rotors with unscaled harmonic vibrations, each in one conformer. The entropy of modes under about 100 cm⁻¹ is damped by Grimme's formula. All the methods share these terms.", "rates": "Transition-state theory from the free reactants over each saddle, with Eckart's tunnelling. That is in series with their meeting, as hard spheres 5 Å across, and with the products' parting, by detailed balance with such a meeting (or for a single product, with its falling apart at kT/h). They're forward rates, in the limit of high pressure, with any complex in a steady state. An error of 10 kJ/mol changes one eightfold at 300 °C. The shared entropies' error can be tenfold too, and isn't in the spread."}, "known_errors": ["Against measurements on small molecules, ωB97M-V missed three of our five marks. Its reaction enthalpies are off by 7 kJ/mol on average (8%) in 27 cases with no transition metal, which passed, and by 20 (24%) in 14 with one, which missed. Its 16 rates of abstraction are off threefold on average, which passed. Its 12 other rates are off twentyfold, and their changes between like cases by 106%, which missed. The worst are its only two of transition metals: Ti(NMe2)4 with NH3 is ten million times too slow, for no known reason, and Fe(CO)4 with H2, which changes spin, 20,000 times too fast. Its 20 activation energies are off by 7 kJ/mol (42%), which missed. In that order CCSD(T), which lacks that Ti case, is off by 6%, 16%, elevenfold, eightfold and 21%. Four more cases have no calculated rate. Nearly all the rates are of silanes and germanes, and none is of Mo, W, Ru, Rh or Ir, nor of an exchange between centres, a silylation, an addition to an oxo or a transfer of O.", "In 47 random cases with a rate, most of them small, a separate search from other random starts gave one over ten times higher in 1 (2%), by 300,000 times, and over ten times lower in 2.", "DFT refines only the potential's lowest saddle for a stage, unless that fails. "], "molecules": {"Rh(hfac)(CO)2": {"spin": "singlet", "charges_e": ["Rh +0.25"], "dipole_D": 1.22, "symmetry_number": 2}, "SiH2Cl2": {"spin": "singlet", "reacting_bonds": ["Si–Cl 2.04 Å, order 1.18"], "charges_e": ["Si +0.35"], "dipole_D": 1.23, "symmetry_number": 2}, "Rh(SiH2Cl)(hfac)Cl(CO)2": {"spin": "singlet", "reacting_bonds": ["Rh–Si 2.32 Å, order 0.83", "Rh–Cl 2.31 Å, order 0.94"], "charges_e": ["Rh +0.35"], "dipole_D": 3.06, "symmetry_number": 1}}, "the_parted_bond_in_the_product": "Si–Cl 2.85 Å, order 0.13", "reaction_enthalpy_at_298_K_kJ_mol": {"ωB97M-V": 45.6, "PW6B95-D3(BJ)": 53.1, "PBE0-D3(BJ)": 46.5, "r²SCAN-D4": 33.6, "range": "19.5 kJ/mol, 44% of their mean size", "signs": "agree"}, "of_which_zero_point_kJ_mol": 2.6, "reaction_entropy_at_298_K_J_mol_K": -172.3, "ωB97M-V_reaction_free_energy_at_1_bar_kJ_mol": {"100 °C": 110.8, "200 °C": 129.0, "300 °C": 147.2, "400 °C": 165.3}, "paths": [{"whole_spin": "singlet", "tries": 160, "path": "The lowest found. A lower one may exist.", "stages": [{"saddle_between": "the reactants' complex and the product, by descents on the potential, whose saddle is like this one", "imaginary_mode_cm-1": "114i", "enthalpy_over_the_free_reactants_at_298_K_kJ_mol": {"ωB97M-V": 89.7, "PW6B95-D3(BJ)": 89.9, "PBE0-D3(BJ)": 87.0, "r²SCAN-D4": 77.6, "range": "12.3 kJ/mol, 14% of their mean size", "signs": "agree"}, "of_which_zero_point_kJ_mol": 1.2, "entropy_at_298_K_J_mol_K": -179.8, "parting": ["Si–Cl 2.25 Å, order 0.72"], "forming": ["Rh–Si 2.53 Å, order 0.52", "Rh–Cl 2.41 Å, order 0.57"], "charge_on_the_first_reactants_atoms_e": 0.1, "structure_Å": "Rh 0.00 0.00 0.00; C 0.22 -1.21 1.43; O 0.31 -1.92 2.30; C 0.21 -1.38 -1.27; O 0.38 -2.18 -2.05; O -2.15 0.59 0.65; C -2.73 1.55 0.14; C -2.32 2.36 -0.95; H -2.98 3.17 -1.26; C -1.16 2.17 -1.68; O -0.22 1.32 -1.54; C -0.89 3.08 -2.89; F -0.85 2.35 -4.02; F 0.30 3.69 -2.74; F -1.82 4.03 -3.05; C -4.10 1.87 0.81; F -4.89 0.79 0.78; F -3.90 2.21 2.09; F -4.75 2.88 0.21; Cl 3.19 -1.15 0.26; Si 2.40 0.77 0.13; H 3.45 1.47 0.89; H 2.37 1.26 -1.26; Cl 0.82 1.85 1.31"}]}], "rates": {"°C": [100, 200, 300, 400], "log10_rate_constant_cm3_per_molecule_and_s": {"ωB97M-V": [-28.5, -25.7, -23.9, -22.6], "PW6B95-D3(BJ)": [-28.5, -25.7, -23.9, -22.6], "PBE0-D3(BJ)": [-28.1, -25.4, -23.7, -22.4], "r²SCAN-D4": [-26.8, -24.4, -22.8, -21.7], "range": [1.7, 1.3, 1.1, 0.9]}, "ωB97M-V_log10_chance_per_collision": [-18.9, -16.2, -14.4, -13.1], "ωB97M-V_limited_at_300_°C_by": "a saddle", "ωB97M-V_tunnelling_factor_at_the_highest_saddle": [1.0, 1.0, 1.0, 1.0]}, "doubts": ["A single product has to lose its energy in collisions, so at a reactor's low pressure the rate can be far lower, or the product may fall apart in another way.", "Some of these results are doubtful; see the notes after them."], "notes_on_the_results": {"doubts": ["In ωB97X-D3(BJ) Rh(SiH2Cl)(hfac)Cl(CO)2 has a singlet form at least 46 kJ/mol lower, in which a new Cl–Si bond has formed and a ligand has left the Rh, so it may not last."]}, "run_times": ["search over shapes, conformers and spins, with the learned potential OrbMol-v2, 3 runs (5 to 24 atoms): 13 to 204 s each on 4 vCPUs (AMD EPYC, Intel Xeon).", "ωB97X-D3(BJ) relaxations and vibrations, and single points in four functionals, in PySCF, 2 runs (19 to 24 atoms): 2,607 to 10,882 s each on 32 vCPUs (AMD EPYC, Intel Xeon).", "ωB97X-D3(BJ) relaxations and vibrations, and single points in four functionals, in PySCF (5 atoms): 66 s on 4 vCPUs (AMD EPYC).", "search for a reaction's path, with the learned potential OrbMol-v2, 2 runs (24 atoms): 1,047 to 2,368 s each on 16 vCPUs (AMD EPYC).", "ωB97X-D3(BJ) saddle search and vibrations, and single points in four functionals, in PySCF (24 atoms): 6,163 s on 32 vCPUs (AMD EPYC)."]}